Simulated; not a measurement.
{"property": "local vibrational modes of a defect", "host": "4H-SiC", "formula": "SiC", "defect": "an interstitial O paired with an interstitial O", "symbol": "O_i–O_i", "charge": "0", "space_group_of_the_host": "P6_3mc", "series": ["Local modes of an interstitial O paired with another defect, in 4H-SiC", "Local modes of O_i–O_i in 4H-SiC, by charge", "Local modes of O_i–O_i(0) across hosts"], "method": "Every value is calculated by DFT, and not measured, in the plane-wave PAW program VASP 6.6.1, and is in the meta-GGA r²SCAN unless it's under another method's name. The cell has 96 sites, on the lattice of r²SCAN in our DFT code, with one mean-value k-point, a cutoff of 500 eV and the PAW files C_GW_new, O_GW_new and Si. Each run began with a rough one in PBEsol. The form and spin that it starts from were the lowest at this charge in HSE06, in a search of many sites, shapes and spins in our DFT code, on an earlier build, in which this charge is stable for some Fermi levels. That leaves out states whose carrier spreads into the host's bands. Such a search misses a lower form in about 4% of cases. r²SCAN relaxed that start, and moved each light atom (O#1 and O#2) by ±0.02 Å along three axes. The other force constants began as the perfect supercell's in r²SCAN, with guessed springs for new bonds. Those that a local mode needs were then calculated, by further moves along it, until at least 95% of it lay along calculated moves. That analysis is by our own code. To compare methods, the screened hybrid HSE06 and the GGAs PBEsol and RPBE were each set to relax the defect in that cell, and to move it there along the highest of those modes, up to three (only the highest of a degenerate set), allowing for a small change in their shape. All keep that one lattice. Each method's own would change its values. There is no dispersion term, spin–orbit coupling, temperature or zero-point expansion of the lattice.", "lab_check": "For modes of heavier atoms, r²SCAN passed a check against 45 measured lines in semiconductors, with none in an oxide. It found no mode for one. Its harmonic values of the rest were 2.0% off on average and 9% at worst, and its changes between defects in one host were 8% off, with the right sign in 269 of the 270 that were over 3%. HSE06 was about 2% off, and PBEsol and RPBE 3 to 4% too low. Over both H and heavier atoms, 45 isotope shifts were 4.6% off. Most of the measured lines were read in abstracts, reviews and tables, and no mode in a gap of the host's bands was among them.", "known_error": "In 95 defects in oxides, nitrides and other crystals with wide gaps, a cell of about twice this size changed local modes by 0.5% on average and 2.6% at most, but for one that relaxed otherwise. A 2×2×2 k-mesh changed those of about 120 defects by 0.2% on average and 3% at most. Harder PAW files at 950 eV changed 115 defects' modes by 0.5% on average and 7% at most. Moving every atom changed three defects' by at most 0.2%. A mode near a band's edge can count as local in one cell and not in another, and one can be missed if it's weakly localised, above all in a gap, or if it lies mostly on a displaced neighbour. Under 1,000 cm⁻¹ HSE06's values, which come from its forces, are now and then rough. ", "definitions": "A local mode here lies outside the perfect crystal's phonon bands (over 1% above their top, or in a gap and 2.5% clear of them), and has at least 30% of its kinetic energy on the light atoms and their neighbours. The defect's other atoms may have modes of their own, which are given apart, and only where they were calculated and lie over 2% above the bands. The point group is that of the atoms within about 3 Å of the defect, to 0.05 Å. Modes that it makes degenerate are given as one, at their mean, since the cell's shape and its k-points can split them, and can lower the point group too. Wavenumbers are harmonic unless they're called anharmonic, and are for each element's commonest isotope. Whether a mode shows in infrared absorption or Raman scattering isn't calculated. A light atom's force constants and own wavenumbers are with every other atom held, along its three principal axes, and aren't lines of a spectrum. Its quartiles are those of the wavenumbers among which its kinetic energy along that axis is shared once all atoms move. Inside the host's bands these are rough, since they rest mostly on the perfect crystal's force constants, and are no sharp lines. A small v is a vacancy.", "structure_in_r²SCAN": {"shape": "One O lies between the sites, with 1 C at 1.39 Å and 1 Si at 1.74 Å. One O lies 0.76 Å from a 4-fold site of C, with 1 C at 1.42 Å and 2 Si at 1.68 to 1.89 Å. Those two atoms are 2.10 Å apart. Of the host's other atoms, these have drawn apart: C–Si from 1.88 to 2.71 Å.", "point_group": "Cs", "atoms_Å": {"O#1": "0.000 0.000 0.000", "O#2": "0.000 1.991 0.652", "C#3": "-0.001 0.685 1.210", "Si#4": "0.000 3.366 1.626", "Si#5": "-0.001 1.333 -1.123", "Si#6": "-1.696 0.256 1.800", "C#7": "-1.616 0.486 -1.648", "Si#8": "1.695 0.256 1.800", "C#9": "1.614 0.486 -1.649"}, "largest_force_left_eV/Å": 0.003}, "electrons_in_r²SCAN": {"net_spin_μB": 0, "least_gap_within_one_spin_at_the_k_point_eV": 2.85, "energies_of_other_net_spins_above_it_unrelaxed_eV": {"2 μB": 2.95}}, "top_of_the_host's_phonon_bands_in_r²SCAN": "956 cm⁻¹, from the force constants of a perfect cell of 160 sites. Those lack the long-range field of the longest longitudinal optical waves, which may lie higher, or in a gap. Without that field a gap among the optical bands can also close, and a mode in it then isn't listed.", "local_modes": [{"r²SCAN_wavenumber_cm⁻¹": 1166, "degeneracy": 1, "lies": "22% above the host's phonon bands", "shares_of_its_kinetic_energy": {"C#3": 0.53, "O#1": 0.24, "O#2": 0.2}, "moves_for_a_longest_of_1": {"O#1": "0.00 -0.22 -0.54", "O#2": "0.00 0.51 -0.14", "C#3": "-0.01 -0.27 0.96", "Si#6": "0.05 0.01 0.00", "C#7": "0.07 -0.02 0.06", "Si#8": "-0.05 0.01 0.00", "C#9": "-0.08 -0.02 0.06"}, "changes_of_bonds_with_those_moves": {"O#1–C#3": 1.28, "O#1–Si#5": -0.16, "O#2–C#3": 1.15, "O#2–Si#4": -0.38}, "direction_of_O#1's_move": "22° from the c axis", "isotopes_in_r²SCAN": [{"change": "¹⁸O in place of ¹⁶O at O#1 and O#2", "wavenumber_cm⁻¹": 1138, "shift_cm⁻¹": -27.3}, {"change": "¹³C in place of ¹²C at C#3", "wavenumber_cm⁻¹": 1142, "shift_cm⁻¹": -23.3}], "by_method_cm⁻¹": {"r²SCAN": 1166, "HSE06": 1212, "PBEsol": 1145, "RPBE": 1133}, "methods'_range_as_%_of_their_mean": 6.8}, {"r²SCAN_wavenumber_cm⁻¹": 1086, "degeneracy": 1, "lies": "14% above the host's phonon bands", "shares_of_its_kinetic_energy": {"C#3": 0.43, "O#2": 0.3, "O#1": 0.18}, "moves_for_a_longest_of_1": {"O#1": "0.00 0.15 0.53", "O#2": "0.00 0.72 -0.07", "C#3": "0.01 -0.94 -0.33", "Si#4": "0.00 -0.03 -0.04", "C#7": "-0.14 0.06 -0.13", "Si#8": "-0.03 -0.02 -0.03", "C#9": "0.14 0.06 -0.14"}, "changes_of_bonds_with_those_moves": {"O#1–C#3": -1.29, "O#1–Si#5": 0.22, "O#2–C#3": 1.43, "O#2–Si#4": -0.59, "O#2–Si#5": 0.21}, "direction_of_O#2's_move": "84° from the c axis", "isotopes_in_r²SCAN": [{"change": "¹⁸O in place of ¹⁶O at O#1 and O#2", "wavenumber_cm⁻¹": 1058, "shift_cm⁻¹": -28.0}, {"change": "¹³C in place of ¹²C at C#3", "wavenumber_cm⁻¹": 1069, "shift_cm⁻¹": -17.4}], "by_method_cm⁻¹": {"r²SCAN": 1086, "HSE06": 1139, "PBEsol": 1078, "RPBE": 1062}, "methods'_range_as_%_of_their_mean": 7.1}, {"r²SCAN_wavenumber_cm⁻¹": 995, "degeneracy": 1, "lies": "4% above the host's phonon bands, but so near them that the longest longitudinal optical waves, which the cell lacks, may reach it", "motion": "It's mostly a motion of other atoms, with under a tenth of its kinetic energy on O#1 and O#2.", "shares_of_its_kinetic_energy": {"C#3": 0.76, "Si#6": 0.09, "Si#8": 0.09}, "moves_for_a_longest_of_1": {"C#3": "1.00 0.00 0.01", "Si#6": "-0.22 -0.01 0.06", "Si#8": "-0.22 0.01 -0.06"}, "isotopes_in_r²SCAN": [{"change": "¹³C in place of ¹²C at C#3", "wavenumber_cm⁻¹": 967, "shift_cm⁻¹": -28.5}], "by_method_cm⁻¹": {"r²SCAN": 995, "HSE06": 1005, "PBEsol": 965, "RPBE": 977}, "methods'_range_as_%_of_their_mean": 4.1}, {"r²SCAN_wavenumber_cm⁻¹": 693, "degeneracy": 1, "lies": "in the gap between the host's phonon bands, from 627 to 740 cm⁻¹", "motion": "It mainly stretches Si#5–O#1.", "shares_of_its_kinetic_energy": {"O#1": 0.27, "C#9": 0.15, "C#7": 0.14, "Si#5": 0.13, "C#3": 0.03}, "moves_for_a_longest_of_1": {"O#1": "0.00 -0.61 0.79", "O#2": "0.00 -0.14 0.03", "C#3": "0.00 0.03 0.37", "Si#4": "0.00 0.09 0.02", "Si#5": "0.01 0.09 -0.52", "Si#6": "0.11 0.05 -0.05", "C#7": "0.58 0.59 0.15", "Si#8": "-0.11 0.05 -0.05", "C#9": "-0.58 0.62 0.14"}, "changes_of_bonds_with_those_moves": {"O#1–Si#5": 1.38, "O#2–Si#4": 0.19, "O#2–Si#5": 0.44}, "direction_of_O#1's_move": "38° from the c axis", "isotopes_in_r²SCAN": [{"change": "¹⁸O in place of ¹⁶O at O#1 and O#2", "wavenumber_cm⁻¹": 680, "shift_cm⁻¹": -12.9}]}], "light_atoms_in_r²SCAN": [{"atom": "O#1", "neighbours_Å": {"C#3": 1.39, "Si#5": 1.743}, "angle_between_them_°": 101, "principal_axes": [{"axis": "0.00 0.27 0.96", "force_constant_eV/Å²": 42.1, "own_wavenumber_cm⁻¹": 846, "quartiles_cm⁻¹": [500, 730, 1090]}, {"axis": "0.00 0.96 -0.27", "force_constant_eV/Å²": 28.6, "own_wavenumber_cm⁻¹": 698, "quartiles_cm⁻¹": [470, 690, 920]}, {"axis": "1.00 0.00 0.00", "force_constant_eV/Å²": 12.2, "own_wavenumber_cm⁻¹": 455, "quartiles_cm⁻¹": [280, 420, 470]}]}, {"atom": "O#2", "neighbours_Å": {"C#3": 1.421, "Si#4": 1.685, "Si#5": 1.894}, "principal_axes": [{"axis": "0.00 1.00 0.05", "force_constant_eV/Å²": 51.1, "own_wavenumber_cm⁻¹": 932, "quartiles_cm⁻¹": [840, 960, 1090]}, {"axis": "0.00 0.05 -1.00", "force_constant_eV/Å²": 19.8, "own_wavenumber_cm⁻¹": 581, "quartiles_cm⁻¹": [360, 470, 610]}, {"axis": "1.00 0.00 0.00", "force_constant_eV/Å²": 5.1, "own_wavenumber_cm⁻¹": 294, "quartiles_cm⁻¹": [200, 220, 320]}]}], "bonds_by_method_Å": {"O#1–C#3": {"r²SCAN": 1.39, "HSE06": 1.381, "PBEsol": 1.389, "RPBE": 1.399}, "O#2–C#3": {"r²SCAN": 1.421, "HSE06": 1.408, "PBEsol": 1.419, "RPBE": 1.426}}, "host_crystal": {"primitive_cell_Å": ["3.0779 0.0000 0.0000", "-1.5390 2.6655 0.0000", "0.0000 0.0000 10.0772"], "supercell_matrices": {"96 sites": [[4, 2, 0], [-2, 2, 0], [1, 2, 1]]}}, "run_times": ["r²SCAN relaxation, force constants and local modes, in VASP, in the small cell (98 atoms): 2,831 s on 16 vCPUs (AMD EPYC).", "HSE06 relaxation and displacements, in VASP, in the small cell (98 atoms): 1,710 s on 32 vCPUs (AMD EPYC).", "PBEsol relaxation and displacements, in VASP, in the small cell (98 atoms): 572 s on 16 vCPUs (AMD EPYC).", "RPBE relaxation and displacements, in VASP, in the small cell (98 atoms): 394 s on 16 vCPUs (AMD EPYC).", "r²SCAN single point at another spin, in VASP, in the small cell (98 atoms): 224 s on 16 vCPUs (AMD EPYC)."]}